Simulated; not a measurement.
{"material": "P4₂/mnm FeGa₃(001) on Fm-3m ScN(100)", "family": "junctions of semiconductors and insulators", "design": {"substrate": "ScN", "film": "FeGa3", "fit": 1}, "method": "One abrupt interface between two stoichiometric slabs in vacuum, at 0 K, with the film strained to the substrate. Indices are on the axes of each space group's standard setting. Each crystal was relaxed beforehand in r²SCAN+rVV10 in VASP. The learned potential PET-MAD ranked its faces and endings, and with D3 chose the arrangement, and but for magnetic metals and some other magnets set the film's thinning and inner displacements and each slab's far face, which DFT holds as they are. r²SCAN+rVV10 in our DFT code (PAW, 480 eV, dipole correction) relaxed up to 6 Å on each side of the interface, and the same atoms of each slab alone, for up to three pairs of endings. The values are those of the pair with the highest work of separation less the cost of its two cuts, which is the potential's less what the bare slabs gain in DFT. Band edges are those of the unstrained bulk crystals in HSE06, plus any spin–orbit shift from r²SCAN in VASP, lined up by the atoms' potentials in each slab's middle, and followed to the interface along any field there.", "check_against_measurements": {"summary": "The valence offsets were compared with published measurements on 103 pairs, whatever face was measured, and the conduction offsets on 40, many of them derived from measured gaps. They were 0.91 and 0.93 eV off (root mean square). Half of the valence offsets were within 0.38 eV, but 19 missed by over 1 eV, and the worst by 3.9 eV. Sorted afterwards, those with a face that is said to be made neutral by a partly filled plane, or with a warning of a field, did no better than predicting no change, and those with a gap of over 6 eV were about 1.2 eV off. The work and the dipole are unchecked. About a fifth of the library was added after this comparison: most of its magnets, ordered alloys and semimetals, every crystal of over 24 atoms, and those with Pr, Nd or a noble gas.", "properties": {"valence offset": {"bar": "missed, with a mean error in a change of 0.92 eV, against a bar of 0.35 and 1.76 for predicting no change", "least_change_taken_as_resolved": "0.95 eV"}, "conduction offset": {"bar": "missed, with a mean error in a change of 0.70 eV, against a bar of 0.35 and 1.42 for predicting no change", "least_change_taken_as_resolved": "0.95 eV"}}}, "known_limit": "Our DFT code often warns that a k-mesh, which is shifted off Γ, lacks the crystal's symmetry. For 107 bulk crystals with that warning, the HSE06 gaps were within 0.1 eV of VASP's. Its effect on the slabs is untested.", "warnings": ["Nothing tests how far the two crystals would react in time, or whether this interface could be grown. Other faces, endings or oxygen contents can give very different values."], "caution": "Some of these results are doubtful; see the notes after them.", "substrate": {"formula": "ScN", "space_group": "Fm-3m", "lattice_lengths_A": [4.503, 4.503, 4.503], "face": "(100)", "cells_in_the_ending": 1, "outer_planes_before_relaxing": "ScN, ScN at 2.3 Å", "on_the_relaxed_bare_face": "each element's outermost atom lies at a depth of 0.0 Å for N and 0.0 Å for Sc", "hse06_gap_eV": 0.92, "r2scan_rvv10_gap_without_spin_orbit_coupling_eV": 0.32, "spin_orbit_coupling_included": false, "bare_ionisation_energy_eV": 4.22, "bare_electron_affinity_eV": 3.29}, "film": {"formula": "FeGa3", "space_group": "P4_2/mnm", "lattice_lengths_A": [6.168, 6.168, 6.461], "face": "(001)", "cells_in_the_ending": 1, "outer_planes_before_relaxing": "Ga₂, Fe₂Ga₂ at 1.7 Å (the cut goes through a plane of Ga₄, and leaves it partly filled, with Ga₂)", "on_the_relaxed_bare_face": "each element's outermost atom lies at a depth of 0.0 Å for Ga and 1.2 Å for Fe", "note": "The lattice lengths are the unstrained crystal's, and the bare levels the strained film's.", "hse06_gap_eV": 0.92, "r2scan_rvv10_gap_without_spin_orbit_coupling_eV": 0.58, "spin_orbit_coupling_included": true, "bare_ionisation_energy_eV": 4.77, "bare_electron_affinity_eV": 3.85}, "fit": "1 cell of FeGa₃(001) on 4 of ScN(100), with [010] along [011], in 40.6 Å² and 136 atoms; the film is strained by +3.3% and +3.3% in the plane and −3.3% along its normal", "values": {"valence_offset_eV": 0.52, "conduction_offset_eV": 0.51, "work_of_separation_J_per_m2": 1.34, "shortest_distance_across_A": 2.0, "interface_dipole_eV": 1.07, "alignment": "staggered (type II), with the lower conduction edge in ScN and the higher valence edge in FeGa₃"}, "standard_errors": {"valence_offset_eV": 0.2, "conduction_offset_eV": 0.2, "interface_dipole_eV": 0.2}, "definitions": {"valence_offset_eV": "The film's valence edge less the substrate's.", "conduction_offset_eV": "The film's conduction edge less the substrate's.", "work_of_separation_J_per_m2": "The energy to part the interface into two relaxed slabs, with the film still strained.", "shortest_distance_across_A": "The shortest distance between an atom of the substrate and one of the film.", "interface_dipole_eV": "How far joining raises the film's levels against the substrate's, from where a common vacuum level puts them.", "standard_errors": "Rough allowances for tied endings, a field in a slab, charge in r²SCAN's bands or a semimetal's gap on the k-mesh. They aren't statistical, and leave out the method's own error."}, "search": ["the learned potential PET-MAD, with D3's dispersion, relaxed 32 placings of 2 pairs of endings, and has a work of separation of 1.56 J/m² for this one", "ScN ends, before relaxing and in one cell of its face, in ScN, ScN at 2.3 Å", "FeGa₃ ends, before relaxing and in one cell of its face, in Ga₂, Fe₂Ga₂ at 1.7 Å (the cut goes through a plane of Ga₄, and leaves it partly filled, with Ga₂)"], "other_endings": ["in the same DFT with FeGa₃ ending in another arrangement of the same planes, which ranks 0.43 J/m² behind: valence offset +0.42 eV, conduction offset +0.42 eV, dipole +0.94 eV and work of separation 0.96 J/m², with a bare ionisation energy of 4.74 eV for FeGa₃ and Ga–N nearest across (its joined cell's furthest atom, of Ga, moved 0.67 Å; less sure, for charge in r²SCAN's own bands and states deep in a bare slab's gap)"], "bonding": "shortest distance across 2.00 Å (Ga–N, the film's atom first); contacts within 1.17 times their covalent radii and 0.7 Å of both atoms' shortest: Ga–N 7.4 per nm² at 2.00–2.16 Å, Fe–N 2.5 per nm² at 2.14 Å, Ga–Sc 7.4 per nm² at 2.66–2.97 Å, Fe–Sc 2.5 per nm² at 2.95 Å", "structure": {"cell_A": [[6.369, 0.0, 0.0], [0.0, 6.369, 0.0], [0.0, 0.0, 56.0]], "symbols": "Sc N Sc N Sc N Sc N Sc N Sc N Sc N Sc N Sc N Sc N Sc N Sc N Sc N Sc N Sc N Sc N Sc N Sc N Sc N Sc N Sc N Sc N Sc N Sc N Sc N Sc N Sc N Sc N Sc N Sc N Sc N Sc N Sc N Sc N Sc N Sc N Sc N Sc N Sc N Sc N Ga Ga Fe Fe Ga Ga Ga Ga Ga Ga Fe Fe Ga Ga Ga Ga Ga Ga Fe Fe Ga Ga Ga Ga Ga Ga Fe Fe Ga Ga Ga Ga Ga Ga Fe Fe Ga Ga Ga Ga Ga Ga Fe Fe Ga Ga Ga Ga Ga Ga Fe Fe Ga Ga Ga Ga", "substrate_atoms": 80, "positions_from_the_learned_potential_A": [[1.59, 1.59, 6.62], [0.0, 6.37, 6.59], [0.0, 0.0, 8.79], [1.59, 1.59, 8.77], [1.59, 1.59, 11.01], [0.0, 0.0, 11.01], [0.0, 0.0, 13.26], [1.59, 1.59, 13.26], [1.59, 1.59, 15.51], [0.0, 0.0, 15.51], [0.0, 6.37, 17.76], [1.59, 1.59, 17.76], [1.59, 1.59, 20.01], [0.0, 6.37, 20.01], [6.37, 6.37, 22.22], [1.6, 1.59, 22.23], [1.6, 1.61, 24.44], [6.36, 0.0, 24.43], [6.32, 6.37, 26.52], [1.62, 1.59, 26.6], [1.59, 4.78, 6.62], [0.0, 3.18, 6.59], [0.0, 3.18, 8.79], [1.59, 4.78, 8.77], [1.59, 4.78, 11.01], [6.37, 3.18, 11.01], [0.0, 3.18, 13.26], [1.59, 4.78, 13.26], [1.59, 4.78, 15.51], [0.0, 3.18, 15.51], [0.0, 3.18, 17.76], [1.59, 4.78, 17.76], [1.59, 4.78, 20.01], [0.0, 3.18, 20.01], [0.0, 3.18, 22.23], [1.6, 4.78, 22.23], [1.59, 4.76, 24.44], [6.36, 3.19, 24.48], [6.35, 3.2, 26.77], [1.58, 4.79, 26.6], [4.78, 1.59, 6.62], [3.18, 6.37, 6.59], [3.19, 0.0, 8.79], [4.78, 1.59, 8.77], [4.78, 1.59, 11.01], [3.18, 6.37, 11.01], [3.18, 0.0, 13.26], [4.78, 1.59, 13.26], [4.78, 1.59, 15.51], [3.18, 0.0, 15.51], [3.18, 6.37, 17.76], [4.78, 1.59, 17.76], [4.78, 1.59, 20.01], [3.18, 6.37, 20.01], [3.18, 6.37, 22.23], [4.77, 1.6, 22.24], [4.77, 1.61, 24.43], [3.2, 6.36, 24.48], [3.21, 6.34, 26.66], [4.78, 1.6, 26.71], [4.78, 4.78, 6.62], [3.18, 3.18, 6.59], [3.19, 3.18, 8.79], [4.78, 4.78, 8.77], [4.78, 4.78, 11.01], [3.18, 3.18, 11.01], [3.18, 3.18, 13.26], [4.78, 4.78, 13.26], [4.78, 4.78, 15.51], [3.18, 3.18, 15.51], [3.18, 3.18, 17.76], [4.78, 4.78, 17.76], [4.78, 4.78, 20.01], [3.18, 3.18, 20.01], [3.18, 3.18, 22.22], [4.77, 4.77, 22.25], [4.77, 4.76, 24.45], [3.19, 3.19, 24.5], [3.2, 3.19, 26.7], [4.78, 4.78, 26.76], [3.08, 5.86, 49.31], [0.61, 4.92, 49.41], [4.91, 4.98, 48.18], [0.53, 2.98, 48.04], [2.84, 3.48, 48.29], [5.92, 0.83, 48.35], [4.93, 2.94, 46.72], [0.54, 4.9, 46.62], [3.74, 6.16, 46.52], [1.76, 1.69, 46.54], [1.74, 6.13, 45.02], [3.75, 1.76, 45.02], [2.76, 3.94, 45.07], [5.93, 0.78, 45.07], [1.77, 1.74, 43.55], [3.73, 6.17, 43.54], [0.54, 4.92, 43.38], [4.97, 2.97, 43.39], [4.93, 4.96, 41.9], [0.57, 2.94, 41.91], [2.75, 3.95, 41.9], [5.94, 0.76, 41.91], [4.97, 2.97, 40.42], [0.53, 4.92, 40.42], [3.72, 6.17, 40.27], [1.77, 1.74, 40.25], [1.74, 6.13, 38.78], [3.76, 1.77, 38.78], [2.76, 3.95, 38.78], [5.93, 0.77, 38.78], [1.77, 1.74, 37.31], [3.73, 6.17, 37.29], [0.54, 4.92, 37.13], [4.97, 2.97, 37.14], [4.93, 4.96, 35.65], [0.57, 2.94, 35.66], [2.75, 3.95, 35.66], [5.94, 0.76, 35.66], [4.97, 2.97, 34.18], [0.53, 4.92, 34.17], [3.72, 6.17, 34.02], [1.77, 1.74, 34.01], [1.74, 6.14, 32.53], [3.75, 1.76, 32.54], [2.79, 3.98, 32.48], [5.89, 0.74, 32.51], [1.68, 1.76, 31.18], [3.73, 6.24, 30.82], [0.32, 5.0, 31.02], [5.03, 2.87, 30.89], [4.92, 5.0, 28.97], [0.58, 3.11, 29.61], [2.94, 3.77, 29.62], [5.16, 1.21, 28.77], [1.13, 5.15, 28.55], [1.54, 1.3, 28.56]], "relaxed_positions_A": [[1.59, 1.59, 6.62], [0.0, 6.37, 6.59], [0.0, 0.0, 8.79], [1.59, 1.59, 8.77], [1.59, 1.59, 11.01], [0.0, 0.0, 11.01], [0.0, 0.0, 13.26], [1.59, 1.59, 13.26], [1.59, 1.59, 15.51], [0.0, 0.0, 15.51], [0.0, 6.37, 17.76], [1.59, 1.59, 17.76], [1.59, 1.59, 20.01], [0.0, 6.37, 20.01], [6.37, 6.37, 22.24], [1.6, 1.59, 22.25], [1.6, 1.61, 24.48], [6.35, 0.0, 24.47], [6.32, 6.37, 26.55], [1.63, 1.58, 26.64], [1.59, 4.78, 6.62], [0.0, 3.18, 6.59], [0.0, 3.18, 8.79], [1.59, 4.78, 8.77], [1.59, 4.78, 11.01], [6.37, 3.18, 11.01], [0.0, 3.18, 13.26], [1.59, 4.78, 13.26], [1.59, 4.78, 15.51], [0.0, 3.18, 15.51], [0.0, 3.18, 17.76], [1.59, 4.78, 17.76], [1.59, 4.78, 20.01], [0.0, 3.18, 20.01], [-0.0, 3.19, 22.25], [1.59, 4.78, 22.25], [1.59, 4.76, 24.47], [6.36, 3.18, 24.5], [6.34, 3.19, 26.8], [1.57, 4.8, 26.64], [4.78, 1.59, 6.62], [3.18, 6.37, 6.59], [3.19, 0.0, 8.79], [4.78, 1.59, 8.77], [4.78, 1.59, 11.01], [3.18, 6.37, 11.01], [3.18, 0.0, 13.26], [4.78, 1.59, 13.26], [4.78, 1.59, 15.51], [3.18, 0.0, 15.51], [3.18, 6.37, 17.76], [4.78, 1.59, 17.76], [4.78, 1.59, 20.01], [3.18, 6.37, 20.01], [3.18, 6.37, 22.25], [4.77, 1.6, 22.26], [4.77, 1.61, 24.47], [3.19, 6.36, 24.51], [3.2, 6.35, 26.7], [4.78, 1.61, 26.75], [4.78, 4.78, 6.62], [3.18, 3.18, 6.59], [3.19, 3.18, 8.79], [4.78, 4.78, 8.77], [4.78, 4.78, 11.01], [3.18, 3.18, 11.01], [3.18, 3.18, 13.26], [4.78, 4.78, 13.26], [4.78, 4.78, 15.51], [3.18, 3.18, 15.51], [3.18, 3.18, 17.76], [4.78, 4.78, 17.76], [4.78, 4.78, 20.01], [3.18, 3.18, 20.01], [3.18, 3.19, 22.24], [4.77, 4.77, 22.26], [4.76, 4.76, 24.48], [3.19, 3.19, 24.53], [3.19, 3.21, 26.76], [4.77, 4.79, 26.79], [3.11, 5.86, 49.38], [0.64, 4.93, 49.47], [4.93, 4.99, 48.24], [0.56, 2.99, 48.1], [2.87, 3.48, 48.36], [5.95, 0.84, 48.41], [4.96, 2.95, 46.78], [0.57, 4.91, 46.68], [3.76, 6.16, 46.58], [1.79, 1.7, 46.61], [1.77, 6.13, 45.08], [3.78, 1.77, 45.08], [2.79, 3.95, 45.14], [5.95, 0.78, 45.14], [1.8, 1.74, 43.62], [3.75, 6.17, 43.6], [0.57, 4.92, 43.44], [5.0, 2.98, 43.45], [4.96, 4.96, 41.96], [0.6, 2.95, 41.97], [2.78, 3.95, 41.97], [5.97, 0.76, 41.97], [4.99, 2.97, 40.48], [0.56, 4.93, 40.48], [3.75, 6.18, 40.33], [1.8, 1.75, 40.31], [1.77, 6.13, 38.84], [3.79, 1.77, 38.84], [2.79, 3.96, 38.85], [5.96, 0.77, 38.84], [1.8, 1.74, 37.37], [3.75, 6.17, 37.35], [0.57, 4.92, 37.2], [5.0, 2.98, 37.2], [4.96, 4.96, 35.71], [0.6, 2.95, 35.72], [2.78, 3.95, 35.72], [5.97, 0.76, 35.72], [4.99, 2.97, 34.24], [0.56, 4.93, 34.23], [3.75, 6.18, 34.08], [1.8, 1.75, 34.07], [1.78, 6.15, 32.6], [3.77, 1.76, 32.59], [2.82, 3.98, 32.57], [5.93, 0.72, 32.55], [1.71, 1.76, 31.23], [3.77, 6.21, 30.89], [0.41, 4.96, 31.09], [5.06, 2.86, 30.95], [4.9, 4.99, 28.92], [0.59, 3.11, 29.68], [2.95, 3.74, 29.68], [5.18, 1.21, 28.83], [1.11, 5.12, 28.59], [1.5, 1.28, 28.62]], "largest_force_eV_per_A": 0.023}, "notes_on_the_results": {"warnings": ["Alone, the slab of FeGa₃ has states deep in its gap, as a face that isn't fully reconstructed does. Its bare levels, the dipole and the work may therefore be far from a real surface's, and so may the line-up where the crystals hardly bond.", "In r²SCAN's narrower gaps the two crystals' bands overlap, so charge that passes between them may make the offsets too small."]}, "run_times": ["structure search with the learned potential PET-MAD and D3 (136 atoms): 231 s on 16 vCPUs (AMD EPYC).", "r²SCAN+rVV10 potentials and edges of a bulk crystal in our DFT code, 2 runs (2 to 16 atoms): 3 to 7 s each on 16 vCPUs (AMD EPYC).", "HSE06 band edges of a bulk crystal in our DFT code (2 atoms): 4 s on 16 vCPUs (AMD EPYC).", "HSE06 band edges of a bulk crystal in our DFT code (16 atoms): 9 s on 60 vCPUs (AMD EPYC).", "r²SCAN+rVV10 relaxation of a slab in our DFT code, 5 runs (56 to 136 atoms): 176 to 1,476 s each on 16 vCPUs (Intel Xeon).", "r²SCAN+rVV10 single point of a slab in our DFT code, 5 runs (56 to 136 atoms): 72 to 533 s each on 16 vCPUs (Intel Xeon)."]}